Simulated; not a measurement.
{"material": "Al3Hf", "structure_type": "D022", "space_group": "I4/mmm (139)", "method": "Plane-wave PAW DFT, on a perfect, fully ordered crystal. r²SCAN, PBEsol and RPBE each relaxed it at 0 K within its space group, and searched its primitive cell for a lower electronic or magnetic state. Each keeps its own lattice. The main method is r²SCAN, whose lattice and moments any further method takes, with no such search. Spin–orbit coupling is left out unless it's named. The values are thermal means at 295 K over the interpolated bands' Fermi surface, of both spins. ρλ is the resistivity times the mean free path if every state has the same path, and at equal specularity and reflection a lower one usually means that walls and grain boundaries cost less. Its mean is that of the mean conductivity. The ballistic conductance is per area of the named plane. Sheets are counted in the double-zone scheme where the space group sticks bands together. These values have no lab check of their own.", "conventional_cell_by_method": {"r²SCAN": {"a_A": 3.922, "c_A": 8.8561}, "PBEsol": {"a_A": 3.9128, "c_A": 8.8338}, "RPBE": {"a_A": 3.9738, "c_A": 8.9656}}, "primitive_cell_in_r²SCAN": {"vectors_A": [[-1.961, 1.961, 4.4281], [1.961, -1.961, 4.4281], [1.961, 1.961, -4.4281]], "fractional_sites": [["Hf", 0.0, 0.0, 0.0], ["Al", 0.5, 0.5, 0.0], ["Al", 0.25, 0.75, 0.5], ["Al", 0.75, 0.25, 0.5]]}, "by_method": {"r²SCAN": {"rho_lambda_1e-16_ohm_m2": {"along a": 14.8, "along c": 16.0, "mean": 15.2}, "ballistic_conductance_1e15_S_m2": {"(001)": 0.47, "(100)": 0.52, "(110)": 0.464, "(101)": 0.514, "(111)": 0.473, "mean over all planes": 0.493}, "area_of_both_spins_per_A2": 20.1, "mean_speed_1e5_m_s": 7.8, "states_per_eV_and_atom": 0.29}, "PBEsol": {"rho_lambda_1e-16_ohm_m2": {"along a": 14.8, "along c": 16.0, "mean": 15.2}, "ballistic_conductance_1e15_S_m2": {"(001)": 0.472, "(100)": 0.522, "(110)": 0.464, "(101)": 0.517, "(111)": 0.473, "mean over all planes": 0.494}, "area_of_both_spins_per_A2": 20.1, "mean_speed_1e5_m_s": 7.25, "states_per_eV_and_atom": 0.31}, "RPBE": {"rho_lambda_1e-16_ohm_m2": {"along a": 15.1, "along c": 16.4, "mean": 15.5}, "ballistic_conductance_1e15_S_m2": {"(001)": 0.461, "(100)": 0.511, "(110)": 0.455, "(101)": 0.505, "(111)": 0.463, "mean over all planes": 0.483}, "area_of_both_spins_per_A2": 19.7, "mean_speed_1e5_m_s": 7.24, "states_per_eV_and_atom": 0.317}, "r²SCAN with spin–orbit coupling": {"rho_lambda_1e-16_ohm_m2": {"along a": 15.0, "along c": 16.1, "mean": 15.4}, "ballistic_conductance_1e15_S_m2": {"(001)": 0.468, "(100)": 0.514, "(110)": 0.46, "(101)": 0.508, "(111)": 0.467, "mean over all planes": 0.488}, "area_of_both_spins_per_A2": 19.9, "mean_speed_1e5_m_s": 7.78, "states_per_eV_and_atom": 0.288}, "LAK": {"rho_lambda_1e-16_ohm_m2": {"along a": 14.8, "along c": 15.9, "mean": 15.2}, "ballistic_conductance_1e15_S_m2": {"(001)": 0.474, "(100)": 0.521, "(110)": 0.467, "(101)": 0.516, "(111)": 0.476, "mean over all planes": 0.495}, "area_of_both_spins_per_A2": 20.2, "mean_speed_1e5_m_s": 8.16, "states_per_eV_and_atom": 0.278}, "TASK": {"rho_lambda_1e-16_ohm_m2": {"along a": 15.0, "along c": 15.9, "mean": 15.3}, "ballistic_conductance_1e15_S_m2": {"(001)": 0.472, "(100)": 0.516, "(110)": 0.463, "(101)": 0.511, "(111)": 0.471, "mean over all planes": 0.491}, "area_of_both_spins_per_A2": 20.0, "mean_speed_1e5_m_s": 8.41, "states_per_eV_and_atom": 0.269}, "HSE06": {"rho_lambda_1e-16_ohm_m2": {"along a": 14.9, "along c": 16.3, "mean": 15.3}, "ballistic_conductance_1e15_S_m2": {"(001)": 0.464, "(100)": 0.517, "(110)": 0.464, "(101)": 0.511, "(111)": 0.47, "mean over all planes": 0.489}, "area_of_both_spins_per_A2": 19.9, "mean_speed_1e5_m_s": 8.86, "states_per_eV_and_atom": 0.252}}, "mean_rho_lambda": {"range_across_methods_as_percent_of_their_mean": 2.4, "over_copper's_in_the_same_functional": {"r²SCAN": 2.32, "PBEsol": 2.33, "RPBE": 2.24, "r²SCAN with spin–orbit coupling": 2.34, "LAK": 2.3, "TASK": 2.32, "HSE06": 2.33}}, "sheets_in_r²SCAN_at_0_K_with_at_least_1_percent_of_the_area": [{"copies": 1, "form": "open", "percent_of_the_area": 72.0, "mean_speed_1e5_m_s": 8.62}, {"copies": 1, "form": "closed, around holes", "percent_of_the_area": 24.0, "mean_speed_1e5_m_s": 5.46}, {"copies": 4, "form": "closed, around holes", "percent_of_the_area": 4.0, "mean_speed_1e5_m_s": 7.03}], "percent_of_the_projected_states_within_0.1_eV_of_the_Fermi_level_in_r²SCAN": {"Hf s": 1, "Hf p": 1, "Hf d": 59, "Al s": 4, "Al p": 33, "Al d": 2}, "run_times": ["r²SCAN relaxation of the crystal, with a search for lower electronic states, in the DFT code (4 atoms): 205 s on 16 vCPUs (AMD EPYC).", "PBEsol relaxation of the crystal, with a search for lower electronic states, in the DFT code (4 atoms): 96 s on 32 vCPUs (AMD EPYC).", "RPBE relaxation of the crystal, with a search for lower electronic states, in the DFT code (4 atoms): 106 s on 32 vCPUs (AMD EPYC).", "r²SCAN Fermi surface, in the DFT code (4 atoms): 27 s on 16 vCPUs (AMD EPYC).", "PBEsol Fermi surface, in the DFT code (4 atoms): 9 s on 16 vCPUs (AMD EPYC).", "RPBE Fermi surface, in the DFT code (4 atoms): 18 s on 16 vCPUs (AMD EPYC).", "r²SCAN with spin–orbit coupling Fermi surface, in the DFT code (4 atoms): 38 s on 16 vCPUs (AMD EPYC).", "LAK Fermi surface, in the DFT code (4 atoms): 17 s on 16 vCPUs (AMD EPYC).", "TASK Fermi surface, in the DFT code (4 atoms): 15 s on 16 vCPUs (AMD EPYC).", "HSE06 Fermi surface, in the DFT code (4 atoms): 23 s on 16 vCPUs (AMD EPYC)."]}